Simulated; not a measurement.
{"formula": "V13Mo3", "space_group": "Amm2", "property": "magnetic ground state among collinear orders", "method": {"name": "r²SCAN", "program": "dft", "known_error": "On metals of V to Ni other than oxides and halides in our tests, it told rightly whether a magnet has a net moment or is an antiferromagnet in 82 of 96, made strong magnets' net moments 14% too large on average, and gave moments to 13 of 22 that have no magnetic order. Its competing phases and elements may have used any of our builds. Put on one zero, their energies agreed within 0.13 meV per atom in nine of ten, but about one magnetic run in fifty ended in another state."}, "notes": ["The moments are spins alone, and a site's is that within a sphere whose radius is about 0.4 of its atom's shortest bond.", "A label such as V1 counts that element's sites, in the structure's order.", "Plain r²SCAN's moments in the antiferromagnetic metals that we tested were about right where the measured ones are large, but 1 to 2 μB too high where those are about 2 μB or less. Plain r²SCAN also gives moments, small or large, to many metals that have no magnetic order."], "caution": "Some of these results are doubtful; see the notes after them.", "values": {"magnetic_order": "antiferromagnetic", "kind_of_order_is_decided_in_this_method": true, "net_moment_μB_per_formula_unit": 0.0, "site_moments_μB": {"V1": [0.8, -0.8], "V2": [0.64, -0.64], "V3": [0.72, -0.72], "V4": [0.81, -0.81], "V5": [0.29, -0.29], "V6": [0.22, -0.22], "V7": [0.08, -0.08], "Mo2": [0.05, -0.05]}, "list_of_orders": [{"order": "the ground state's order (spins opposed in none of the V2–V5 pairs at 2.57 Å, all of the V4–V5 pairs at 2.58 Å and all of the V1–V2 pairs at 3.02 Å)", "energy_meV_per_magnetic_atom": -6.2}, {"order": "spins opposed in all of the V1–V2 pairs at 3.02 Å (0.2 to 0.7 μB on only 3/7 of the V)", "energy_meV_per_magnetic_atom": -0.1}, {"order": "parallel spins (0.2 to 0.6 μB on V)", "energy_meV_per_magnetic_atom": 0}]}, "structure": {"cell": {"a": 8.579, "b": 6.048, "c": 8.486}, "sites": [["V", "2a", 0, 0, 0.0014], ["V", "2a", 0, 0, 0.4871], ["V", "2b", 0.5, 0, 0], ["V", "4c", 0.2465, 0, 0.2401], ["V", "4d", 0, 0.2513, 0.2442], ["V", "4e", 0.5, 0.2518, 0.2424], ["V", "8f", 0.2494, 0.2511, 0.994], ["Mo", "2b", 0.5, 0, 0.4889], ["Mo", "4c", 0.2469, 0, 0.7459]], "relaxed_in": "r²SCAN", "starting_structure": "a guess, made by putting other elements into another crystal's structure, and relaxing or resizing it with learned potentials"}, "ground_state": {"method": "r²SCAN", "program": "dft", "energy_above_hull_meV_per_atom": 9}, "notes_on_the_results": {"notes": ["By their coarse meshes of k-points, the list's energies can be several meV off.", "An estimate puts this formula's other structure higher. It rests on a stored DFT result in the DFT code's r²SCAN+rVV10, shifted by a fit to the scale of the DFT code's r²SCAN. Only the shift depends on a structure that a learned potential relaxed.", "Spins are opposed in all of the V1–V4 pairs at 2.93 Å and in all of the V2–V4 pairs at 2.98 Å. The spins form alternating (210) layers, 1.7 Å apart. DFT often gives a metal weak moments that the real one lacks, so this one's may not be real.", "This is the lowest state found from 49 collinear starts. The list's distances and energies, per magnetic atom, are from rougher runs with fewer k-points, on the structure relaxed from parallel spins. With the two compared states relaxed and with the full k-points, this state lies 7.0 meV per magnetic atom below the state that parallel spins led to. The list leaves out further states, from +3.6 up. The atoms that count as magnetic here are 38% of the V."]}}